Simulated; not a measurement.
{"formula": "Zr2MnIr", "space_group": "P4/mmm", "property": "altermagnetism and spin splitting", "method": {"name": "r²SCAN", "program": "dft", "known_error": "Its classing of a given order agreed with a second analysis for all 137 antiferromagnets in our tests, so it is as sure as the calculated order and structure."}, "notes": ["The values leave out spin–orbit coupling.", "The remaining notes are on the crystal's structure and ground state.", "r²SCAN can give a metal moments that are too large, or that the real one lacks, and can choose the wrong order."], "caution": "The crystal's structure or ground state is in some doubt; see the notes after the results.", "structure": {"cell": {"a": 3.197, "c": 7.104}, "sites": [["Zr", "2g", 0, 0, 0.2566], ["Mn", "1c", 0.5, 0.5, 0], ["Ir", "1d", 0.5, 0.5, 0.5]], "relaxed_in": "r²SCAN", "starting_structure": "a guess, made by putting other elements into a known structure and scaling its cell"}, "values": {"is_altermagnet": false, "largest_spin_moment_within_a_sphere_μB": 3.44}, "ground_state": {"method": "r²SCAN", "program": "dft", "energy_above_hull_meV_per_atom": 131, "magnetic_order": "antiferromagnetic"}, "notes_on_the_results": {"notes": ["In the calculated order, spins are parallel out to 6.39 Å, and opposed in all of the Mn–Mn pairs at 7.10 Å and in none at 7.15 Å. The real crystal's pattern can be another.", "It isn't an altermagnet, since a translation takes one spin's atoms to the other's, which makes the two spins' bands the same at every k-point. None of the orders that were searched is one.", "The remaining notes are on the crystal's structure and ground state.", "Against the structure on which the magnetic orders were first compared, the lowest one's relaxation strains the crystal by up to 5.1%."]}}